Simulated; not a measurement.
{"title": "Diffusion of Sb through Ti₂AlN, as an interstitial", "series": ["Guests in Ti₂AlN, between the sites", "Sb in conducting nitrides, between the sites"], "method": "Plane-wave PAW DFT in our DFT code, in a neutral periodic cell of the ideal crystal, of fixed size, at 0 K, with no zero-point energy or spin–orbit coupling. The learned potential PET-OMat-S 1.0 proposed starting structures, and gives none of the values. r²SCAN relaxed them with quicker settings: a 2×2×2 k-mesh, a smearing of 0.2 eV, coarser grids, larger cores for a host's late metals, and plane waves that fade out around 390 eV. r²SCAN's energies are single points at those structures, on a 6×6×5 mesh (interpolated from a coarser one) with that cutoff at 510 eV and a search for lower electronic and magnetic states, and are extrapolated from a smearing of 0.1 eV to none. PBEsol, RPBE and optB86b-vdW gave single points on the coarse mesh, with spin only where r²SCAN has moments and with those structures stretched to each one's own lattice, and take r²SCAN's correction for the mesh.", "search": "The potential found 26 forms and tried 114 paths between them. r²SCAN then made 37 relaxations, screened the saddles that could matter by single points, and made 23 climbing-image elastic bands, from bent starts. No saddle's vibrations were calculated. The search lets the guest push out a host atom that stays near, but adds no other defect to the ideal crystal. This is diffusion through the perfect lattice, while in a real film grain boundaries are often much faster.", "definitions": "The migration barrier is the highest saddle of the lowest path found on which the guest can travel without end, over the defect's lowest form. The highest saddle over the guest's own element is the solution energy plus the barrier. The guest comes from rhombohedral Sb. A relaxation volume is by how much the defect would swell the crystal at a fixed shape (which the bulk modulus also assumes), and directions are on the conventional cell's three axes.", "known_errors": "Interstitials' barriers in compounds haven't been checked against measurements. In tests, a final mesh 1.6 times as dense moved 9 barriers by 0.01 eV on average (0.4% of their size, and 0.03 eV at most), and 21 vacancies' formation energies by 0.03 eV on average (1.4% of their size, and 0.13 eV at most). Cells of twice the size moved 14 barriers by 0.09 eV on average (3.0% of their size, and 0.39 eV at most), and 12 vacancies' formation energies by 0.07 eV on average (2.3% of their size, and 0.29 eV at most). VASP in our DFT code's place moved 7 barriers by 0.01 eV on average (0.3% of their size, and 0.02 eV at most), and 4 vacancies' formation energies by 0.01 eV on average (0.3% of their size, and 0.02 eV at most). The search can miss a lower path or form. Of 53 routes that a test searched again, twice as hard and with other potentials, 4 ended with a saddle or a resting form over 0.1 eV lower, and 2 with one that much higher, by up to 23% of the barrier. ", "host": {"name": "Ti₂AlN", "structure": "layered MAX phase", "space_group": "P6_3/mmc (194)", "r²SCAN lattice constants, Å": [2.977, 2.977, 13.621], "r²SCAN bulk modulus, GPa": 167, "supercell": "128 sites, at least 11.91 Å from their images", "formation energy, eV per atom": {"r²SCAN": -1.3, "PBEsol": -1.29, "RPBE": -1.07, "optB86b-vdW": -1.28}, "r²SCAN mean Bader charges, e": {"Ti": 1.36, "Al": -0.84, "N": -1.88}}, "values": {"migration barrier, eV": {"r²SCAN": 1.37, "PBEsol": 1.38, "RPBE": 1.31, "optB86b-vdW": 1.38}, "solution energy, eV": {"r²SCAN": 2.2, "PBEsol": 2.14, "RPBE": 2.28, "optB86b-vdW": 2.14}, "highest saddle over the guest's own element, eV": {"r²SCAN": 3.58, "PBEsol": 3.52, "RPBE": 3.59, "optB86b-vdW": 3.51}, "directions": "That barrier is for travel within the (0 0 1) plane or any equivalent.", "migration barrier in all three dimensions (an upper bound), eV": {"r²SCAN": 9.6, "PBEsol": 9.22, "RPBE": 8.61, "optB86b-vdW": 9.06}, "with the guest never resting on a host atom's site": {"lowest such form over the lowest of all, eV": {"r²SCAN": 1.32, "PBEsol": 1.31, "RPBE": 1.27, "optB86b-vdW": 1.32}, "migration barrier from that form, eV": {"r²SCAN": 11.53, "PBEsol": 11.26, "RPBE": 10.5, "optB86b-vdW": 11.03}}, "agreement": "r²SCAN, PBEsol, RPBE and optB86b-vdW put the migration barrier from 1.31 to 1.38 eV, a spread of 5% of r²SCAN's value."}, "rates": {"about": "Each is log₁₀ of a rate in s⁻¹, as ν exp(−E/kT) with that functional's energy. ν is 1.9 THz, the frequency in a sine-shaped well of the limiting hop's r²SCAN height, length and mass. That leaves out the entropy and the number of equivalent hops, which can add two or more decades, and an error of 0.1 eV is 0.75 decades at 400 °C.", "one interstitial's passages over the highest saddle": {"100 °C": {"r²SCAN": -6.2, "PBEsol": -6.4, "RPBE": -5.4, "optB86b-vdW": -6.3}, "400 °C": {"r²SCAN": 2.0, "PBEsol": 1.9, "RPBE": 2.5, "optB86b-vdW": 2.0}, "800 °C": {"r²SCAN": 5.8, "PBEsol": 5.8, "RPBE": 6.1, "optB86b-vdW": 5.8}}}, "the lowest form, in r²SCAN": {"form": "The guest is on a site of Al, 0.01 Å from its centre. Empty or shared sites: Al (3.0 Å from the guest), Al (3.0 Å from the guest). An atom of Al (3.3 Å from the guest) lies off the sites, 2.33 Å from an atom of Al. An atom of Al (3.4 Å from the guest) lies off the sites, 2.33 Å from an atom of Al. An atom of Al (3.5 Å from the guest) lies off the sites, 2.33 Å from an atom of Al.", "guest's nearest atoms' distances, Å": {"Ti": [2.81, 2.81, 2.84, 2.84, 2.84, 2.84], "Al": [3.06, 3.06, 3.09, 3.09, 3.28, 3.44, 3.45]}, "guest's moment, μB": 0.0, "relaxation volume, Å³": 15.1, "atoms around the guest (x y z from it, Å)": "Ti 1.49 0.86 -2.22; Ti 1.49 0.86 2.22; Ti -1.52 0.86 -2.24; Ti -1.52 0.86 2.24; Ti -0.01 -1.75 -2.24; Ti -0.01 -1.75 2.24; Al -3.06 -0.03 0.00; Al -1.55 -2.64 0.00; Al -1.54 2.68 0.00; Al 1.55 -2.68 0.00; Al 2.84 1.65 0.00; Al 3.38 -0.62 0.00; Al 1.16 3.25 0.00"}, "the highest saddle, in r²SCAN": {"on a hop in which": "an atom of Al moves 3.39 Å, an atom of Al moves 3.38 Å, the guest moves 3.0 Å, an atom of Al moves 1.63 Å and an atom of Al moves 1.63 Å", "guest's nearest atoms' distances, Å": {"Al": [2.53, 2.53, 2.67, 2.98], "Ti": [2.64, 2.64, 2.98, 2.98, 2.98, 2.98]}, "guest's moment, μB": 0.0, "relaxation volume, Å³": 18.7, "atoms around the guest (x y z from it, Å)": "Al 1.38 2.12 0.00; Al -1.14 -2.26 0.00; Ti -1.07 0.62 -2.33; Ti -1.07 0.62 2.33; Al 2.31 -1.35 0.00; Al -2.58 1.48 0.00; Ti 1.95 0.58 -2.18; Ti 1.95 0.58 2.18; Ti 0.47 -1.98 -2.18; Ti 0.47 -1.98 2.18; N 0.46 -0.27 -3.42; N 0.46 -0.27 3.42"}, "path": {"about": "Energies here are r²SCAN's with the quicker settings, over form A, which is the lowest with the final ones. These hops can be repeated without end, and each round advances the guest by 2.98 Å along [1 1 0] on average.", "forms": {"A": {"energy, eV": 0.0, "form": "The guest is on a site of Al, 0.01 Å from its centre. Empty or shared sites: Al (3.0 Å from the guest), Al (3.0 Å from the guest). An atom of Al (3.3 Å from the guest) lies off the sites, 2.33 Å from an atom of Al. An atom of Al (3.4 Å from the guest) lies off the sites, 2.33 Å from an atom of Al. An atom of Al (3.5 Å from the guest) lies off the sites, 2.33 Å from an atom of Al."}}, "hops": [{"from": "A", "to": "A", "in which": "an atom of Al moves 3.39 Å, an atom of Al moves 3.38 Å, the guest moves 3.0 Å, an atom of Al moves 1.63 Å and an atom of Al moves 1.63 Å", "top, eV": 1.41}, {"from": "A", "to": "A", "in which": "an atom of Al moves 2.26 Å, an atom of Al moves 1.68 Å and an atom of Al moves 1.62 Å", "top, eV": 0.83}]}, "run_times": ["r²SCAN relaxation of the perfect supercell, in our DFT code (128 atoms): 70 s on 16 vCPUs (AMD EPYC).", "r²SCAN single points at the full cutoff, on the fine mesh with a search for lower electronic states, and on the coarse mesh, in our DFT code (128 atoms): 373 s on 32 vCPUs (AMD EPYC).", "single points in PBEsol, RPBE, optB86b-vdW, in our DFT code (128 atoms): 147 s on 8 vCPUs (AMD EPYC).", "relaxations of a reference crystal or molecule in each functional, in our DFT code, 10 runs (1 to 8 atoms): 6 to 54 s each on 8 vCPUs (AMD EPYC, Intel Xeon).", "a search for forms and paths with the learned potential PET-OMat-S 1.0, which only proposes structures (129 atoms): 2,119 s on 8 vCPUs (Intel Xeon).", "a stretch of the search for the lowest path, which is many r²SCAN relaxations and elastic bands, in our DFT code (129 atoms): 839 s on one H100.", "r²SCAN single points at the full cutoff, on the fine mesh with a search for lower electronic states, and on the coarse mesh, in our DFT code, 6 runs (129 atoms): 35 to 69 s each on one H100.", "single points in PBEsol, RPBE, optB86b-vdW, in our DFT code (129 atoms): 53 s on one H100."]}